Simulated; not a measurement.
{"subject": "The ideal tensile strength of the Σ5 (310)[001] symmetric tilt boundary of Cu (fcc), with Ru in place of Cu", "series": ["Tensile strength of the Σ5 (310)[001] symmetric tilt boundary of Cu (fcc) with guests, at 4.9 atoms per nm²", "Tensile strength of grain boundaries of Cu (fcc) with Ru"], "method": "Plane-wave PAW DFT in VASP 6.6.1 (our patched build, which its runs name), at 0 K, without vibrations or spin–orbit coupling. A periodic bicrystal is stretched along its boundaries' normal, with its width held at the bulk's and no shear strain, and its atoms are relaxed at each step. The strength is the highest normal stress on that path. r²SCAN, PBEsol and RPBE each have a path of their own, on their own lattice and with their own random shaking. The cell is too small for a crack or a dislocation to start locally, so this is an ideal strength, far above a real one. The cell has 40 sites, is 3.6 Å across at its narrowest, and has two equivalent boundaries about 12 Å apart. Their starting form was proposed by a search on potentials, relaxed by DFT in our DFT code, and scaled to VASP's lattice. Strains count from that clean cell's height. Each boundary has one Ru atom for every 0.20 nm², started at the site that was lowest for it in a wider cell, though another may be lower at this coverage. Whether so much would gather there isn't tested. A large guest's path starts compressed, and that of a small one on a site may start stretched. The clean boundary is pulled in the same cell, which may be wider than its smallest repeat, and so weaker. The steps are of 3% strain, until the stress has fallen by a fifth, or for three steps after its highest. A bicrystal goes on past such a fall while it has slid more than it has opened, and for up to six steps after its highest while its stress is rising again. Two more, of 1.5% and 0.75%, then start from the highest point so far, and from any earlier peak that it fell a fifth from. Each step's start is shaken by 0.02 Å, and relaxed without symmetry, by an optimiser of ours, to 0.008 eV/Å, or until its stress is 30% under the highest. So a stress that is marked as not fully relaxed shows only where we stopped, and might have fallen to nothing. No test for saddles follows, and the highest point usually lies slightly past an instability. The datasets are Cu and Ru_pv, the cutoff is 450 eV, and the Gaussian smearing is 0.15 eV. The bicrystal's mesh is 8×5×1. Stresses are corrected for the basis's own (Pulay) stress, which was found from the bulk's energies, and is +0.9 GPa in r²SCAN. The k-points that are listed for the lattice's runs are counted before the crystal's symmetry reduced them. At each step the guests start with large parallel moments, from a rough run with a Hubbard U, which the path itself doesn't have.", "known_errors": "In our tests, other shaking and a finer k-mesh changed 15 strengths of six boundaries by a median 2%, but one by over 10% (Cu with Bi), and moved Cu's stresses before the peak by up to 9% of its strength, and Al's by about 5%. Merely rerunning an Ir boundary that rearranges changed its strength by up to 12%. Doubling the cell's narrow side lowered the strength of Mo's Σ5 (310) by 11%, and made the Σ3 (111) of Mo and W give way sooner too, but didn't change that of NiAl's Σ5 (310). A second code, our DFT code, with the unstretched cell's height and shear relaxed, gave seven r²SCAN strengths from 5% lower to 0.5% higher. ", "lab_check": "This sort passed its lab check, of the sign of a guest's effect in metals, but with no margin. By the median of two or three boundaries, r²SCAN had the right sign for 36 of 37 pairs of guest and metal that mechanical tests find embrittled, and for 4 of 6 that they find strengthened. Three of those six changes are within 2% of zero, and it wrongly has Th weaken Ir by about 30%. Two more pairs had too few values. Most of the measurements are loose, and the strengths' sizes are unchecked.", "the_clean_boundary": {"strain_percent_and_stress_GPa": {"r²SCAN": [[0.0, 1.0], [3.0, 5.9], [6.0, 10.0], [9.0, 12.5], [12.0, 15.1], [15.0, 17.3], [15.75, 17.5], [16.5, 10.7, "not fully relaxed"], [18.0, 11.9, "not fully relaxed"], [21.0, 11.5, "not fully relaxed"], [24.0, 10.8, "not fully relaxed"]], "PBEsol": [[0.0, 0.9], [3.0, 6.2], [6.0, 10.4], [9.0, 13.7], [12.0, 16.0], [15.0, 18.0], [16.5, 18.6], [17.25, 11.4, "not fully relaxed"], [18.0, 12.5, "not fully relaxed"]], "RPBE": [[0.0, 0.6], [3.0, 4.5], [6.0, 7.5], [9.0, 9.6], [12.0, 11.4], [15.0, 12.7], [15.75, 12.6], [16.5, 8.4, "not fully relaxed"], [18.0, 8.3, "not fully relaxed"]]}, "strength_GPa": {"r²SCAN": 17.5, "PBEsol": 18.6, "RPBE": 12.7}, "r²SCAN_at_the_highest_stress": {"mean_sideways_stress_GPa": 12.2, "shear_stress_on_the_plane_GPa": 0.0}, "r²SCAN_structures": {"most_stretched_bond": {"atoms": "Cu–Cu", "length_A": {"at_0_percent": 2.89, "at_the_highest_stress": 4.15}, "its_nearer_atom_from_a_boundary_A": 0.0}, "roomiest_hole": {"at_0_percent": {"radius_to_the_nearest_nucleus_A": 2.0, "that_atom's_first_distance_from_a_boundary_A": 2}, "at_the_highest_stress": {"radius_to_the_nearest_nucleus_A": 2.2, "that_atom's_first_distance_from_a_boundary_A": 1}, "at_24_percent_not_fully_relaxed": {"radius_to_the_nearest_nucleus_A": 3.0, "that_atom's_first_distance_from_a_boundary_A": 2}}, "largest_sideways_slip_between_neighbours_A": {"at_the_highest_stress": 0.2, "at_24_percent_not_fully_relaxed": 2.2}}}, "the_boundary_with_Ru": {"strain_percent_and_stress_GPa": {"r²SCAN": [[0.0, 0.8], [3.0, 6.1], [6.0, 10.4], [9.0, 13.9], [12.0, 16.7], [15.0, 17.8], [16.5, 18.4], [17.25, 18.7], [18.0, 14.3], [21.0, 12.0, "not fully relaxed"], [24.0, 11.6, "not fully relaxed"]], "PBEsol": [[0.0, 1.3], [3.0, 7.0], [6.0, 11.6], [9.0, 15.3], [12.0, 18.1], [15.0, 20.3], [16.5, 21.1], [17.25, 21.5], [18.0, 13.7, "not fully relaxed"]], "RPBE": [[0.0, 1.2], [3.0, 5.3], [6.0, 8.6], [9.0, 11.3], [12.0, 13.2], [13.5, 14.1], [14.25, 12.9], [15.0, 13.1], [18.0, 9.4, "not fully relaxed"], [21.0, 8.8, "not fully relaxed"]]}, "strength_GPa": {"r²SCAN": 18.7, "PBEsol": 21.5, "RPBE": 14.1}, "r²SCAN_at_the_highest_stress": {"mean_sideways_stress_GPa": 13.2, "shear_stress_on_the_plane_GPa": 0.0, "largest_moment_in_a_PAW_sphere_muB": 1.9}, "r²SCAN_structures": {"most_stretched_bond": {"atoms": "Cu–Ru", "length_A": {"at_0_percent": 2.88, "at_the_highest_stress": 3.89}, "its_nearer_atom_from_a_boundary_A": 0.0}, "roomiest_hole": {"at_0_percent": {"radius_to_the_nearest_nucleus_A": 2.0, "that_atom's_first_distance_from_a_boundary_A": 1}, "at_the_highest_stress": {"radius_to_the_nearest_nucleus_A": 2.2, "that_atom's_first_distance_from_a_boundary_A": 2}, "at_24_percent_not_fully_relaxed": {"radius_to_the_nearest_nucleus_A": 2.9, "that_atom's_first_distance_from_a_boundary_A": 0}}, "largest_sideways_slip_between_neighbours_A": {"at_the_highest_stress": 0.5, "at_24_percent_not_fully_relaxed": 2.9}}}, "result": {"strength_GPa": {"r²SCAN": 18.7, "PBEsol": 21.5, "RPBE": 14.1}, "change_from_the_clean_boundary_percent": {"r²SCAN": 6.7, "PBEsol": 16.1, "RPBE": 10.3}, "agreement": "The methods span 35% of the highest strength. In PBEsol and RPBE it's stronger than the clean boundary. In r²SCAN it's within 10% of the clean boundary, which is too close to tell."}, "structure": {"about": "The bicrystal at its highest stress, relaxed in r²SCAN, in Cartesian Å. Its boundaries began near 0.5 and 0.0 of its height.", "cell": [[3.583, 0.0, 0.0], [0.0, 5.665, 0.0], [0.0, 0.0, 27.336]], "atoms": ["Cu 0.90 0.72 -0.13", "Cu 0.91 2.82 1.40", "Cu 2.70 1.12 1.97", "Cu 0.91 5.12 2.55", "Cu 2.70 3.43 3.24", "Cu 0.91 1.73 3.91", "Cu 2.71 0.04 4.55", "Cu 0.91 4.02 5.20", "Cu 2.71 2.34 5.84", "Cu 0.92 0.64 6.48", "Cu 2.71 4.62 7.14", "Cu 0.92 2.93 7.78", "Cu 2.71 1.24 8.43", "Cu 0.91 5.22 9.08", "Cu 2.70 3.52 9.75", "Cu 0.91 1.84 10.35", "Cu 2.70 0.14 10.97", "Cu 0.91 4.09 11.64", "Cu 2.70 2.32 12.43", "Cu 2.69 4.95 13.54", "Cu 2.68 2.86 15.07", "Cu 0.88 4.55 15.64", "Cu 2.68 0.55 16.22", "Cu 0.88 2.24 16.91", "Cu 2.67 3.94 17.58", "Cu 0.88 5.63 18.22", "Cu 2.67 1.65 18.87", "Cu 0.88 3.34 19.51", "Cu 2.67 5.03 20.15", "Cu 0.88 1.05 20.81", "Cu 2.67 2.74 21.45", "Cu 0.88 4.43 22.10", "Cu 2.67 0.45 22.75", "Cu 0.88 2.15 23.42", "Cu 2.67 3.83 24.02", "Cu 0.88 5.53 24.64", "Cu 2.68 1.58 25.31", "Cu 0.89 3.35 26.09", "Ru 0.89 1.17 14.18", "Ru 2.70 4.51 27.85"]}, "run_times": ["r²SCAN stresses of the perfect crystal, for its lattice, in VASP (1 atoms): 138 s on 16 vCPUs (AMD EPYC).", "PBEsol stresses of the perfect crystal, for its lattice, in VASP (1 atoms): 50 s on 16 vCPUs (AMD EPYC).", "RPBE stresses of the perfect crystal, for its lattice, in VASP (1 atoms): 86 s on 16 vCPUs (AMD EPYC).", "r²SCAN relaxation in VASP, 22 runs (40 atoms): 963 to 13,343 s each on 32 vCPUs (AMD EPYC, Intel Xeon).", "PBEsol relaxation in VASP, 18 runs (40 atoms): 345 to 13,413 s each on 32 vCPUs (AMD EPYC, Intel Xeon).", "RPBE relaxation in VASP, 19 runs (40 atoms): 759 to 12,677 s each on 32 vCPUs (AMD EPYC, Intel Xeon)."]}